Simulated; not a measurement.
{"formula": "CaIr2GeSi", "space_group": "I4mm", "property": "orbital make-up of the electronic states", "method": {"name": "r²SCAN, with Löwdin's projections of the states", "program": "our DFT code", "known_error": "In our tests on 61 crystals, our DFT code and VASP agreed within 0.05 eV on a centre and 1 point on a share nine times in ten, but another choice of orbitals often changes a share by 10 to 60% of itself, and typically moves a centre by 0.1 eV, or by 0.3 for an early metal's d and 0.7 for a metal's p."}, "notes": ["Our DFT code projects the states on free atoms' orbitals, made orthogonal by Löwdin's method, and our own script averages over energy, so counts and shares are approximate.", "A shell's centre is the mean energy of the middle 80% of its filled states, over all its element's atoms, and its marks are the means around their 10% and 90% points. Its count includes its share of the bonds, so a formally empty shell has one too.", "Energies are from the Fermi level, and states are counted down to −12 eV, or −17 for Ge 4s, Ge 4p and Si 3p. A shell may have gaps between its marks, so its centre is a mean and needn't be a level. Weight in a distant band can pull a mark far out, and the centre too.", "Densities of states are of both spins, and are converged to about 5%, except beside narrow peaks and in dips. Those at the Fermi level are averaged over about 0.1 eV, so beside a steep edge they take in its tail.", "The rest of the states lies in shells that aren't named, such as most elements' outer s, or in no orbital, as between the atoms. Most metals' empty p shells aren't projected on, so their neighbours' counts and shares take in part of that weight.", "The empty d shell of Ca is projected on for the shares, and not for the counts.", "The d shell of Ca is wide enough to take in part of the neighbours' states, so its weight at the Fermi level can be too high.", "These states are calculated without spin–orbit coupling, which would split Ir 5d."], "values": {"filled_shells": {"Ir 5d": {"electrons_per_atom": 8.2, "centre_eV": -3.44, "lower_mark_eV": -6.0, "upper_mark_eV": -1.5}, "Ge 4s": {"electrons_per_atom": 1.5, "centre_eV": -9.64, "lower_mark_eV": -11.3, "upper_mark_eV": -3.2}, "Ge 4p": {"electrons_per_atom": 3.1, "centre_eV": -4.18, "lower_mark_eV": -7.0, "upper_mark_eV": -1.2}, "Si 3p": {"electrons_per_atom": 3.0, "centre_eV": -4.43, "lower_mark_eV": -7.2, "upper_mark_eV": -1.4}}, "states_at_the_fermi_level_per_eV_per_atom": 0.25, "mean_states_per_eV_per_atom_in_ranges_from_the_fermi_level": {"−1.5 to 0 eV": 0.36, "−0.3 to 0 eV": 0.26, "0 to 0.3 eV": 0.26, "0 to 1.5 eV": 0.41}, "shares_at_the_fermi_level_percent": {"Ir 5d": 37, "Ca 3d": 16, "Ge 4p": 15, "Si 3p": 12, "Ge 4s": 2, "the rest": 19}, "states_at_the_fermi_level_per_eV_per_atom_of_its_element": {"Ca 3d": 0.19, "Ir 5d": 0.23, "Ge 4s": 0.029, "Ge 4p": 0.19, "Si 3p": 0.14}}, "structure": {"cell": {"a": 4.12, "c": 10.174}, "sites": [["Ca", "2a", 0, 0, 0], ["Ir", "4b", 0, 0.5, 0.2449], ["Ge", "2a", 0, 0, 0.3794], ["Si", "2a", 0, 0, 0.6305]], "relaxed_in": "r²SCAN", "starting_structure": "a guess, made by putting other elements into another crystal's structure, and relaxing or resizing it with learned potentials"}, "ground_state": {"method": "r²SCAN", "program": "our DFT code", "energy_above_hull_meV_per_atom": 0, "magnetic_order": "none"}, "notes_on_the_results": {"notes": ["Within 1.5 eV of the Fermi level the density of states, per eV and atom and averaged over about 0.1 eV, is highest (0.95) at +1.45 eV. Within 1.5 eV of the Fermi level it is lowest (0.25) at the Fermi level."]}, "run_times": {"this_property": ["Our DFT code, r²SCAN single point with density of states, 2 runs (5 atoms, 9×9×9 k-mesh, 17×17×17 k-mesh for the density of states): 43 to 50 s each on 4 vCPUs (AMD EPYC).", "Of these, the runs added for the analysis of the shells (methods run: r²SCAN) used 2.9 vCPU-minutes.", "Of these, the runs added for the analysis of the Fermi level (methods run: r²SCAN) used 3.3 vCPU-minutes.", "A calculation may also rest on runs that weren't added for it."]}}